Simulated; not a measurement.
{"film": "amorphous In–Ga–Zn oxide (In:Ga:Zn = 5:1:6)", "defect": "an added O₂ molecule", "series": "O₂ molecules in amorphous In–Ga–Zn oxide (In:Ga:Zn = 5:1:6), from site to site", "method": "Plane-wave PAW DFT in our DFT code, at the one k-point (¼, ¼, ¼) and at the film's own fixed lattice. r²SCAN found the structures, with the middle of a smooth cutoff at 330 eV in the searches and then at 540 eV. HSE06, DD-PBE0 and HISS are single points at those structures, at 510 eV. DD-PBE0 has 1/ε∞ = 0.256 of exact exchange, by the film's calculated ε∞, and HISS is a double range-separated hybrid. An even number of electrons was relaxed without spin, and then tested for a lower magnetic state in r²SCAN, but not in the hybrids. \"HSE06, relaxed\" is no single point, but has each structure converged again in HSE06. At each charge DFT relaxed starting structures about the site. Where a first round of those gave a form of the wanted sort, with an even number of electrons, a learned potential proposed more. The lowest form of that sort was taken, which needn't be the lowest in the cell. Where hops were searched, it then settled, step by step, into any lower minimum that it reaches with its charge kept, either over less than 0.2 eV or, if that minimum is no hop away, by a way no higher than its lowest hop. The film wasn't annealed about it. The two added O stay bonded: as a molecule at 0, a superoxide at −1 and a peroxide at −2. Unlike other even forms, the molecule was relaxed with spin, as a triplet, and has to keep at least 1.4 of its spin of 2 on its own atoms. Two separate added O may lie lower, and so may the charge −4, as two oxide ions. The first starts lay within about 3.5 Å of the chosen O, and were followed wherever they relaxed to. No dispersion correction was added, which would lower a molecule's energy in the film. Its turning and rattling are treated as harmonic vibrations, which is crude in a wide void. A hop moves the defect by over 1.5 Å, or changes which anions are bonded to each other. It keeps its charge all the way, and in r²SCAN has a barrier back of at least 0.15 eV. Ways on which the charge leaves for a band weren't aimed at, and don't count. A hop may only cross the void that it's in, and leaving that can take several times as much, so the lowest doesn't show how mobile it is. It starts beside its cell's widest void, so the barriers to leaving that are probably higher than those between narrower places. Only the triplet's moves to other voids were aimed at, and at most sites only to those in which the molecule has at least 1.6 of its spin. That shuts out narrow voids, and any where it shares its spin with the film's O. A way counts if it keeps 1.4 at every minimum, though it may have less at a saddle. Splitting, or bonding to the film's O as a singlet, may be easier. A hop's barrier is r²SCAN's highest saddle over the start, with no zero-point energy or correction for images. Where it has several, those within 0.1 eV of that one were tested too, and some lower ones, as where its prefactor is large. Its rate adds the waiting time over any of them that lengthens the wait by a quarter or more in some method. An untested one may still be the slowest. A rate is along that one way, and counts no time in any minimum but the start. A hop's end may fall further. A single hop may be undone, so these aren't the activation energies of diffusion. Climbing-image nudged elastic bands (NEBs) ran towards the likeliest neighbouring minima. A saddle was sought at each hump, and any that converged was relaxed down both sides, until saddles, or NEBs with no hump, joined the two ends, or a few rounds had run. The lowest hops found are given, with each sort of end in turn. Rates are from harmonic transition-state theory with quantum modes and no thermal expansion, times Skodje and Truhlar's tunnelling factor for a parabolic barrier. A prefactor is one saddle's rate divided by exp(−barrier/kT), so it includes the zero-point energy, which the barrier leaves out. Every method's rate has r²SCAN's prefactor, in which any other mode within 15 cm⁻¹ of zero counts as 15. The modes are the whole cell's, at the lower cutoff. Structures and charges are r²SCAN's. A way that was still unjoined after a few rounds of NEBs was dropped, unless those put it under every joined hop, in which case more were run. In, Ga and Zn count as bonded to O, F or N within 2.65, 2.35 and 2.5 Å, and to Cl within 0.35 more. Two anions are bonded within 2.1 Å, or 2.3 with Cl. A metal's count of O leaves out an added O₂. Its bond to O is broken or made if it passes that length by 0.15 Å on both sides.", "film's_making": "The film is modelled by 7 cubic, periodic and stoichiometric cells of 162 atoms, with no surface and no hydrogen of their own. A learned potential cooled each from a melt, at 10 K/ps from 1,900 to 700 K, at no pressure. 1 more of this film's cells was dropped for beginning to crystallise. r²SCAN relaxed the cells to zero pressure, though a cube keeps a shear stress of about 1 GPa, and aged them: it put a vacancy (neutral, and +2) or a proton at each O, or a hydride beside each metal atom, relaxed, undid that and relaxed again, and kept any form that was over 0.04 eV lower with no O–O or metal–metal bond. A wider search can still find lower ones. A sputtered or ALD film isn't made so, and its structure may differ.", "known_errors": "At 14 sites of seven such defects in two compositions, r²SCAN's search was repeated with about twice the starts and paths. Two, of F and Cl in an O's place, found lower starts and hadn't ended. Of the others' 14 lowest barriers, eight stayed within 0.05 eV, and six fell, by 3 to 23%, so a lower hop is often missed. Converged again in cells four times as large, in r²SCAN at the lower cutoff, 13 barriers moved by 0.06 eV (root mean square; 4% of their mean), and one of them by about 20%. Another, which moves 26 atoms, didn't converge there. At the same structures, 94 r²SCAN barriers, none of them O₂'s, differed in VASP by 0.05 eV (root mean square; 4% of their mean), and the oxide ion's by 9%. Against the RPA at the same structures, 131 barriers of F, Cl, N₂ and the oxide ion differed by 8% in r²SCAN, 4% in HSE06, 5% in DD-PBE0 and 14% in HISS (root mean squares, over their mean of 1.3 eV). These defects' prefactors weren't tested, and nor was the harmonic approximation.", "lab_check": "We know of no measured barrier or rate that is surely this defect's, so these values are unchecked.", "cell": {"atoms": "In30 Ga6 Zn36 O90", "side_Å": 12.78, "film's_density_g/cm³": 6.14}, "site": "cell 3, site 86, an O that was chosen beside its cell's widest void", "charges": [{"charge": "0", "start": {"it_is": "a triplet O₂ molecule", "bonds": ["O–O at 1.229 Å"], "its_anions": [{"atom": "O", "its_metals_(and_how_many_O_each_has)": "Zn at 2.41 Å (4 O)", "Bader_charge_e": -0.15, "spin": 0.8}, {"atom": "O", "its_metals_(and_how_many_O_each_has)": "Zn at 2.44 Å (3 O), Zn at 2.47 Å (4 O)", "Bader_charge_e": -0.11, "spin": 0.85}]}, "other_charges'_lowest_forms,_with_electrons_at_the_conduction_edge": {"−1": {"away_Å": 0.1, "over_this_start,_with_that_move_but_no_barrier_eV": {"r²SCAN": -0.33, "HSE06": -0.65, "DD-PBE0": -0.98, "HISS": -1.13, "HSE06, relaxed": -0.65}}, "−2": {"away_Å": 0.2, "over_this_start,_with_that_move_but_no_barrier_eV": {"r²SCAN": -0.31, "HSE06": -0.72, "DD-PBE0": -1.38, "HISS": -1.49, "HSE06, relaxed": -0.75}}}, "search": "12 relaxations at neighbouring places, 7 NEBs and 7 saddles, some of which may be the same", "hops": "None with a converged saddle, and its charge and spin kept all the way, was found within about 3.5 eV, which doesn't show that there is none.", "notes": ["r²SCAN's search found a way at about 0.22 eV on which its charge or spin doesn't stay in place, and which isn't counted.", "In r²SCAN, HSE06, DD-PBE0, HISS and relaxed HSE06, another charge's lowest form lies under this one, so it may sooner change its charge in a film that has free electrons. Doing so in place may take more."]}], "note_on_the_runs": "A run of rough relaxations has up to four, with the time of all and the steps of the longest.", "run_times": ["rough r²SCAN relaxations of a search, in our DFT code, 3 runs (164 atoms): 1,108 to 2,030 s each on 8 vCPUs (AMD EPYC, Intel Xeon).", "rough r²SCAN bands, with their saddles and descents, in our DFT code, 7 runs (164 atoms): 456 to 12,127 s each on 8 vCPUs (AMD EPYC, Intel Xeon)."]}